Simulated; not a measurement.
{"formula": "CuV2Te4", "space_group": "Fd-3m", "property": "plasma frequency and Fermi velocity", "method": {"name": "r²SCAN+rVV10", "program": "The DFT code and BoltzTraP2 26.3.1", "known_error": "In our tests on 28 metals, its plasma frequencies missed the measured ones by 13% in the median and were mostly too high, most of all in the magnets Fe and FeSn, at 1.7 and 2.6 times the measured."}, "notes": ["BoltzTraP2 interpolated the bands from 153 irreducible k-points. The sums over the Fermi surface are at 300 K, without spin–orbit coupling, averaged over magnetic domains. The plasma frequency is Drude's, unscreened. All electrons are taken to have one mean free path λ, which isn't calculated. Correlations that make electrons heavier are left out.", "These are the figures of the magnetic order that is given, and can change much with that order.", "The remaining notes are on the crystal's structure and ground state.", "r²SCAN+rVV10 can give a metal moments that are too large, or that the real one lacks, and can choose the wrong order."], "caution": "The crystal's structure or ground state is in some doubt; see the notes after the results.", "values": {"plasma_frequency_eV": 2.21, "rms_fermi_velocity_1e5_m_per_s": 3.04, "resistivity_times_mean_free_path_1e-16_ohm_m2": 37.8, "spin_polarisation_of_current_percent": -53}, "structure": {"origin_choice": 2, "cell": {"a": 11.178}, "sites": [["Cu", "8a", 0.125, 0.125, 0.125], ["V", "16d", 0.5, 0.5, 0.5], ["Te", "32e", 0.2547, 0.2547, 0.2547]], "relaxed_in": "r²SCAN+rVV10", "starting_structure": "a guess, made by putting other elements into another crystal's structure, and relaxing or resizing it with learned potentials"}, "ground_state": {"method": "r²SCAN+rVV10", "program": "dft", "energy_above_hull_meV_per_atom": 63, "magnetic_order": "ferromagnetic"}, "notes_on_the_results": {"notes": ["The mean plasma frequency is 1.07 eV for the majority spin and 1.94 eV for the minority spin, which add in squares. In these sums the two spins have 0.38 and 0.12 states per eV and atom, with root-mean-square velocities of 1.68 and 5.41 × 10⁵ m/s. With one relaxation time, the current's spin polarisation is 53%, in favour of the minority spin.", "The remaining notes are on the crystal's structure and ground state.", "A distortion to a lower symmetry strains the crystal by up to 2.3% and shifts atoms by up to 0.06 Å, which is averaged out in the structure that is given."]}, "run_times": {"this_property": ["r²SCAN+rVV10 single point with band energies, 5 runs (14 atoms, 245 k-points, spin-polarised): from 29 s (bands at 27 k-points) to 3.8 min (bands at 320 k-points) on 16 vCPUs (Intel Xeon), summing to 8.9 min.", "BoltzTraP2, band interpolation and Boltzmann transport, 3 runs (14 atoms, 13 bands): from 8 s (66 irreducible k-points) to 16 s (153 irreducible k-points) on 4 vCPUs (Intel Xeon), summing to 38 s.", "Together these used 2.4 vCPU-hours."]}}